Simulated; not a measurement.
{"material": "Fm-3m LaSe(100) on R-3m KLaTe₂(10-14)", "family": "metals on semiconductors and insulators", "design": {"substrate": "KLaTe2", "film": "LaSe", "fit": 1}, "method": "One abrupt interface between two stoichiometric slabs in vacuum, at 0 K, with the film strained to the substrate. Indices are on the axes of each space group's standard setting. Each crystal was relaxed beforehand in r²SCAN+rVV10 in VASP. The learned potential PET-MAD ranked its faces and endings, and with D3 chose the arrangement, and but for magnetic metals and some other magnets set the film's thinning and inner displacements and each slab's far face, which DFT holds as they are. r²SCAN+rVV10 in our DFT code (PAW, 480 eV, dipole correction) relaxed up to 6 Å on each side of the interface, and the same atoms of each slab alone, for up to three pairs of endings. The values are those of the pair with the highest work of separation less the cost of its two cuts, which is the potential's less what the bare slabs gain in DFT. Band edges are those of the unstrained bulk crystals in HSE06, plus any spin–orbit shift from r²SCAN in VASP, lined up by the atoms' potentials in each slab's middle, and followed to the interface along any field there.", "check_against_measurements": {"summary": "The barriers were compared with published measurements on 249 pairs, whatever face was measured and with a pair's two barriers related by its measured gap, and were 0.45 eV off for electrons and 0.53 for holes (root mean square), with the largest misses on wide gaps. Their differences between two substrates under one metal beat predicting none, though for electrons only narrowly without the gaps of over 5 eV, but those between two metals on one substrate didn't: they were 0.44 eV off against 0.38, though 70% of those measured at 0.2 eV or more had the right sign. The works were compared with those of 62 pairs, mostly from liquid drops on ceramics or glass and then raised by 28% (the median by which the solid metals' calculated surface energies exceed their liquids' measured surface tensions), and were 0.76 J/m² too high on average, most of all on nitrides, SiC and diamond, and their differences were worse than predicting none (1.04 against 0.54 J/m²). The dipole is unchecked. Where two metals' barriers were calculated to differ by 0.65 eV or more, the measured difference was typically a third of that, so a ranking of metals is the calculation's, and may not hold in real contacts. The 25 electron barriers that were calculated at 0.6 eV or less, with 1.5 eV or more for holes, were 0.5 eV too low on average. About a fifth of the library was added after this comparison: most of its magnets, ordered alloys and semimetals, every crystal of over 24 atoms, and those with Pr, Nd or a noble gas. Eleven electron barriers with those metals, seven of them Cr's, were then 0.77 eV off, or 0.43 without Cr on BN, which was 2.2 eV too low. Three more were stopped unfinished.", "properties": {"electron barrier": {"bar": "missed, with an error in a change of substrate of 0.63 eV, against a bar of 0.40 and 1.31 for predicting no change", "least_change_taken_as_resolved": "0.65 eV"}, "hole barrier": {"bar": "missed, with an error in a change of substrate of 0.80 eV, against a bar of 0.40 and 1.71 for predicting no change", "least_change_taken_as_resolved": "0.8 eV"}}, "failed": {"a barrier's change between two metals on one substrate": "an error of 0.44 eV, against a bar of 0.40 and 0.38 for predicting no change", "work of separation": "an error in a change of 1.04 J/m², against a bar of 0.45 and 0.54 for predicting no change"}}, "known_limit": "Against measurements of liquid metals on crystals with a gap, this method's works of separation did worse than predicting no change. They are those of ideal, clean faces, and can be many times the measured ones, above all on diamond, SiC and nitrides. Our DFT code often warns that a k-mesh, which is shifted off Γ, lacks the crystal's symmetry. For 107 bulk crystals with that warning, the HSE06 gaps were within 0.1 eV of VASP's. Its effect on the slabs is untested.", "warnings": ["Nothing tests how far the two crystals would react in time, or whether this interface could be grown. Other faces, endings or oxygen contents can give very different values."], "substrate": {"formula": "KLaTe2", "space_group": "R-3m", "lattice_lengths_A": [4.692, 4.692, 24.261], "face": "(10-14)", "cells_in_the_ending": 1, "outer_planes_before_relaxing": "KLaTe₂, KLaTe₂ at 3.5 Å", "on_the_relaxed_bare_face": "each element's outermost atom lies at a depth of 0.0 Å for Te, 0.1 Å for K and 0.4 Å for La", "hse06_gap_eV": 1.96, "r2scan_rvv10_gap_without_spin_orbit_coupling_eV": 1.93, "spin_orbit_coupling_included": true, "bare_ionisation_energy_eV": 4.82, "bare_electron_affinity_eV": 2.86}, "film": {"formula": "LaSe", "space_group": "Fm-3m", "lattice_lengths_A": [6.083, 6.083, 6.083], "face": "(100)", "cells_in_the_ending": 1, "outer_planes_before_relaxing": "LaSe, LaSe at 3.0 Å", "on_the_relaxed_bare_face": "each element's outermost atom lies at a depth of 0.0 Å for Se and 0.3 Å for La", "note": "The lattice lengths are the unstrained crystal's, and the bare levels the strained film's.", "bare_work_function_eV": 2.35}, "fit": "5 cells of LaSe(100) on 2 of KLaTe₂(10-14), with [031] along [1-210], in 91.3 Å² and 88 atoms; the film is strained by +1.2% and −2.5% in the plane and +0.4% along its normal", "values": {"electron_barrier_eV": 0.18, "hole_barrier_eV": 1.78, "work_of_separation_J_per_m2": 0.58, "shortest_distance_across_A": 3.23, "interface_dipole_eV": -0.69}, "standard_errors": {}, "definitions": {"electron_barrier_eV": "The substrate's conduction edge less the Fermi level.", "hole_barrier_eV": "The Fermi level less the substrate's valence edge.", "work_of_separation_J_per_m2": "The energy to part the interface into two relaxed slabs, with the film still strained.", "shortest_distance_across_A": "The shortest distance between an atom of the substrate and one of the film.", "interface_dipole_eV": "How far joining raises the film's levels against the substrate's, from where a common vacuum level puts them."}, "search": ["the learned potential PET-MAD, with D3's dispersion, relaxed 32 placings, and has a work of separation of 0.61 J/m² for this one", "KLaTe₂ ends, before relaxing and in one cell of its face, in KLaTe₂, KLaTe₂ at 3.5 Å", "LaSe ends, before relaxing and in one cell of its face, in LaSe, LaSe at 3.0 Å"], "other_endings": [], "bonding": "shortest distance across 3.23 Å (Se–La, the film's atom first); contacts within 1.17 times their covalent radii and 0.7 Å of both atoms' shortest: Se–La 2.2 per nm² at 3.23–3.24 Å, La–Te 5.5 per nm² at 3.31–3.99 Å, La–K 2.2 per nm² at 3.81–3.84 Å", "structure": {"cell_A": [[9.383, 0.0, 0.0], [0.0, 9.734, 0.0], [0.0, 0.0, 43.2]], "symbols": "Te K La Te Te K La Te Te K La Te Te K La Te Te K La Te Te K La Te Te K La Te Te K La Te Te K La Te Te K La Te Te K La Te Te K La Te La Se La Se La Se La Se La Se La Se La Se La Se La Se La Se La Se La Se La Se La Se La Se La Se La Se La Se La Se La Se", "substrate_atoms": 48, "positions_from_the_learned_potential_A": [[0.0, 1.09, 6.81], [2.35, 8.15, 6.96], [2.35, 3.17, 7.2], [4.69, 5.43, 7.12], [2.35, 3.32, 10.32], [4.69, 0.67, 10.34], [4.69, 5.57, 10.34], [2.34, 7.78, 10.48], [0.0, 5.58, 13.59], [2.35, 2.95, 13.73], [2.35, 7.82, 13.73], [4.69, 0.32, 13.86], [2.35, 7.85, 16.97], [4.69, 5.21, 17.1], [4.69, 0.34, 17.1], [2.35, 2.58, 17.24], [0.01, 0.38, 20.36], [2.34, 7.47, 20.44], [2.34, 2.63, 20.43], [4.7, 4.84, 20.6], [2.33, 2.72, 23.8], [9.32, 0.04, 23.67], [9.28, 5.03, 23.73], [2.24, 7.06, 24.07], [4.7, 1.09, 6.81], [7.04, 8.15, 6.96], [7.04, 3.17, 7.2], [9.38, 5.43, 7.12], [7.04, 3.32, 10.32], [9.38, 0.67, 10.34], [0.0, 5.57, 10.34], [7.03, 7.78, 10.48], [4.69, 5.58, 13.59], [7.04, 2.95, 13.73], [7.04, 7.82, 13.73], [9.38, 0.32, 13.86], [7.04, 7.85, 16.97], [9.38, 5.21, 17.1], [9.38, 0.34, 17.1], [7.04, 2.58, 17.24], [4.68, 0.4, 20.37], [7.01, 7.49, 20.38], [7.05, 2.59, 20.41], [9.36, 4.87, 20.59], [7.12, 2.62, 23.78], [4.62, 9.66, 23.65], [4.72, 4.77, 23.74], [6.86, 7.13, 23.88], [3.4, 7.77, 36.08], [4.34, 0.96, 36.39], [4.34, 0.96, 33.22], [3.4, 7.77, 33.18], [3.41, 7.77, 30.23], [4.35, 0.97, 30.22], [4.31, 1.08, 27.32], [3.53, 7.88, 27.25], [5.28, 3.88, 36.08], [6.22, 6.8, 36.39], [6.22, 6.8, 33.22], [5.28, 3.88, 33.18], [5.27, 3.89, 30.13], [6.23, 6.8, 30.15], [6.3, 6.86, 27.1], [5.23, 4.0, 26.98], [9.03, 5.83, 36.08], [0.59, 8.75, 36.39], [0.59, 8.74, 33.22], [9.03, 5.82, 33.18], [9.04, 5.81, 30.13], [0.59, 8.73, 30.18], [0.66, 8.59, 27.23], [9.02, 5.7, 27.0], [1.53, 1.93, 36.08], [2.47, 4.85, 36.39], [2.47, 4.85, 33.22], [1.53, 1.93, 33.18], [1.52, 1.92, 30.21], [2.46, 4.85, 30.11], [2.43, 4.86, 27.05], [1.43, 1.83, 27.2], [7.16, 9.72, 36.08], [8.1, 2.91, 36.39], [8.1, 2.9, 33.22], [7.16, 9.72, 33.18], [7.17, 9.72, 30.18], [8.08, 2.91, 30.13], [7.99, 2.84, 27.09], [7.18, 9.71, 27.07]], "relaxed_positions_A": [[0.0, 1.09, 6.81], [2.35, 8.15, 6.96], [2.35, 3.17, 7.2], [4.69, 5.43, 7.12], [2.35, 3.32, 10.32], [4.69, 0.67, 10.34], [4.69, 5.57, 10.34], [2.34, 7.78, 10.48], [0.0, 5.58, 13.59], [2.35, 2.95, 13.73], [2.35, 7.82, 13.73], [4.69, 0.32, 13.86], [2.35, 7.85, 16.97], [4.69, 5.21, 17.1], [4.69, 0.34, 17.1], [2.35, 2.58, 17.24], [0.01, 0.37, 20.32], [2.34, 7.44, 20.5], [2.33, 2.64, 20.48], [4.7, 4.83, 20.61], [2.31, 2.69, 23.75], [9.32, 0.0, 23.67], [9.26, 5.0, 23.84], [2.26, 7.0, 24.08], [4.7, 1.09, 6.81], [7.04, 8.15, 6.96], [7.04, 3.17, 7.2], [9.38, 5.43, 7.12], [7.04, 3.32, 10.32], [9.38, 0.67, 10.34], [0.0, 5.57, 10.34], [7.03, 7.78, 10.48], [4.69, 5.58, 13.59], [7.04, 2.95, 13.73], [7.04, 7.82, 13.73], [9.38, 0.32, 13.86], [7.04, 7.85, 16.97], [9.38, 5.21, 17.1], [9.38, 0.34, 17.1], [7.04, 2.58, 17.24], [4.67, 0.39, 20.33], [7.01, 7.47, 20.41], [7.04, 2.61, 20.47], [9.35, 4.85, 20.61], [7.1, 2.56, 23.76], [4.59, 9.63, 23.66], [4.73, 4.76, 23.84], [6.87, 7.13, 23.85], [3.42, 7.78, 36.12], [4.36, 0.96, 36.42], [4.35, 0.96, 33.26], [3.41, 7.77, 33.21], [3.42, 7.77, 30.25], [4.35, 0.96, 30.24], [4.33, 1.09, 27.3], [3.52, 7.87, 27.28], [5.29, 3.88, 36.12], [6.23, 6.8, 36.42], [6.23, 6.8, 33.26], [5.29, 3.88, 33.21], [5.28, 3.89, 30.06], [6.24, 6.8, 30.18], [6.29, 6.82, 27.09], [5.24, 3.98, 26.94], [9.05, 5.83, 36.12], [0.6, 8.75, 36.42], [0.6, 8.75, 33.26], [9.04, 5.83, 33.21], [9.05, 5.8, 30.08], [0.6, 8.74, 30.21], [0.66, 8.59, 27.23], [9.02, 5.72, 26.98], [1.54, 1.93, 36.12], [2.48, 4.86, 36.42], [2.48, 4.85, 33.26], [1.54, 1.93, 33.21], [1.53, 1.93, 30.21], [2.48, 4.85, 30.16], [2.44, 4.88, 27.09], [1.46, 1.86, 27.21], [7.17, 9.72, 36.12], [8.11, 2.91, 36.42], [8.11, 2.91, 33.26], [7.17, 9.72, 33.21], [7.17, 9.73, 30.17], [8.1, 2.91, 30.17], [8.0, 2.87, 27.09], [7.19, 9.71, 27.07]], "largest_force_eV_per_A": 0.051}, "run_times": ["structure search with the learned potential PET-MAD and D3 (88 atoms): 157 s on 16 vCPUs (AMD EPYC).", "r²SCAN+rVV10 potentials and edges of a bulk crystal in our DFT code (4 atoms): 5 s on 16 vCPUs (AMD EPYC).", "HSE06 band edges of a bulk crystal in our DFT code (4 atoms): 9 s on 16 vCPUs (AMD EPYC).", "r²SCAN+rVV10 relaxation of a slab in our DFT code, 3 runs (40 to 88 atoms): 82 to 285 s each on 16 vCPUs (Intel Xeon).", "r²SCAN+rVV10 single point of a slab in our DFT code, 3 runs (40 to 88 atoms): 62 to 326 s each on 16 vCPUs (Intel Xeon)."]}